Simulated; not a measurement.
{"formula": "NaBaTaS4", "space_group": "P2_1/c", "property": "Bader charges", "method": {"name": "r²SCAN+rVV10, with Bader's analysis of the density", "program": "our DFT code", "known_error": "In our tests on over 100 crystals, our DFT code's and VASP's mean charges of an element differed by 0.01 e in the median, and by about 0.3 e at most, in perchlorates, where our DFT code's match a calculation with all the electrons."}, "notes": ["A Bader charge is not an oxidation state: in a salt it's usually smaller, and in an alloy it also counts how the atoms share the space.", "Our own script averages the atoms' charges, and gives any maximum of the density on a bond between two like atoms of a non-metal or metalloid to those atoms.", "The values leave out spin–orbit coupling.", "The remaining notes are on the crystal's structure and ground state.", "The gap in r²SCAN+rVV10 is typically 20 to 30% too narrow, by our tests."], "values": {"mean_charges_e": {"Na": 0.88, "Ba": 1.52, "Ta": 2.06, "S": -1.12}, "mean_basin_volumes_Å3": {"Na": 10.1, "Ba": 26.3, "Ta": 14.3, "S": 33.4}}, "structure": {"cell": {"a": 6.694, "b": 9.445, "c": 12.465, "beta": 110.65}, "sites": [["Na", "4e", 0.2356, 0.1121, 0.4754], ["Ba", "4e", 0.3842, 0.6219, 0.6549], ["Ta", "4e", 0.1141, 0.617, 0.3151], ["S", "4e", 0.1865, 0.074, 0.9313], ["S", "4e", 0.2045, 0.5634, 0.16], ["S", "4e", 0.2392, 0.1607, 0.2391], ["S", "4e", 0.3193, 0.6971, 0.9087]], "relaxed_in": "r²SCAN+rVV10", "starting_structure": "a guess, made by putting other elements into another crystal's structure, and relaxing or resizing it with learned potentials"}, "ground_state": {"method": "r²SCAN+rVV10", "program": "our DFT code", "energy_above_hull_meV_per_atom": 0, "magnetic_order": "none"}, "run_times": {"this_property": ["Our DFT code, r²SCAN+rVV10 single point with Bader charges (28 atoms, 60 k-points): 20 s on 16 vCPUs (AMD EPYC)."]}}